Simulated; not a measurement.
{"material": "P4/mmm K₂PtCl₄(001) on P2₁ HfZrO₄(001) [ferroelectric hafnia (100)]", "family": "junctions of semiconductors and insulators", "design": {"substrate": "HfZrO4 P2_1", "film": "K2PtCl4", "fit": 1}, "method": "One abrupt interface between two stoichiometric slabs in vacuum, at 0 K, with the film strained to the substrate. Indices are on the axes of each space group's standard setting. Each crystal was relaxed beforehand in r²SCAN+rVV10 in VASP. The learned potential PET-MAD ranked its faces and endings, and with D3 chose the arrangement, and but for magnetic metals and some other magnets set the film's thinning and inner displacements and each slab's far face, which DFT holds as they are. r²SCAN+rVV10 in our DFT code (PAW, 480 eV, dipole correction) relaxed up to 6 Å on each side of the interface, and the same atoms of each slab alone, for up to three pairs of endings. The values are those of the pair with the highest work of separation less the cost of its two cuts, which is the potential's less what the bare slabs gain in DFT. Band edges are those of the unstrained bulk crystals in HSE06, plus any spin–orbit shift from r²SCAN in VASP, lined up by the atoms' potentials in each slab's middle, and followed to the interface along any field there.", "check_against_measurements": {"summary": "The valence offsets were compared with published measurements on 103 pairs, whatever face was measured, and the conduction offsets on 40, many of them derived from measured gaps. They were 0.91 and 0.93 eV off (root mean square). Half of the valence offsets were within 0.38 eV, but 19 missed by over 1 eV, and the worst by 3.9 eV. Sorted afterwards, those with a face that is said to be made neutral by a partly filled plane, or with a warning of a field, did no better than predicting no change, and those with a gap of over 6 eV were about 1.2 eV off. The work and the dipole are unchecked. About a fifth of the library was added after this comparison: most of its magnets, ordered alloys and semimetals, every crystal of over 24 atoms, and those with Pr, Nd or a noble gas.", "properties": {"valence offset": {"bar": "missed, with a mean error in a change of 0.92 eV, against a bar of 0.35 and 1.76 for predicting no change", "least_change_taken_as_resolved": "0.95 eV"}, "conduction offset": {"bar": "missed, with a mean error in a change of 0.70 eV, against a bar of 0.35 and 1.42 for predicting no change", "least_change_taken_as_resolved": "0.95 eV"}}}, "warnings": ["Under this face, HfZrO₄'s ordered cell has planes with unlike shares of Hf and Zr, where a random alloy's are alike. So its bare levels and the values belong to this ordering and ending, and needn't be the alloy's.", "HfZrO₄ is a small ordered cell, which stands for a crystal whose mixed atoms are usually disordered. Its gap and band edges may differ from a random one's by a few tenths of an eV.", "Nothing tests how far the two crystals would react in time, or whether this interface could be grown. Other faces, endings or oxygen contents can give very different values."], "caution": "Some of these results are doubtful; see the notes after them.", "substrate": {"formula": "HfZrO4", "space_group": "P2_1", "lattice_lengths_A": [5.039, 5.06, 5.247], "face": "(001)", "cells_in_the_ending": 1, "outer_planes_before_relaxing": "O, O at 0.5 Å, Hf at 1.0 Å, Hf at 1.4 Å (the cut goes through a plane of O₂, and leaves it partly filled, with O)", "on_the_relaxed_bare_face": "each element's outermost atom lies at a depth of 0.0 Å for O, 0.9 Å for Hf and 3.5 Å for Zr", "hse06_gap_eV": 5.72, "r2scan_rvv10_gap_without_spin_orbit_coupling_eV": 4.6, "spin_orbit_coupling_included": true, "bare_ionisation_energy_eV": 8.75, "bare_electron_affinity_eV": 3.03}, "film": {"formula": "K2PtCl4", "space_group": "P4/mmm", "lattice_lengths_A": [6.973, 6.973, 4.049], "face": "(001)", "cells_in_the_ending": 1, "outer_planes_before_relaxing": "K, PtCl₄ at 2.0 Å (the cut goes through a plane of K₂, and leaves it partly filled, with K)", "on_the_relaxed_bare_face": "each element's outermost atom lies at a depth of 0.0 Å for K, 1.6 Å for Cl and 1.7 Å for Pt", "note": "The lattice lengths are the unstrained crystal's, and the bare levels the strained film's.", "hse06_gap_eV": 3.07, "r2scan_rvv10_gap_without_spin_orbit_coupling_eV": 2.06, "spin_orbit_coupling_included": true, "bare_ionisation_energy_eV": 4.44, "bare_electron_affinity_eV": 1.37}, "fit": "1 cell of K₂PtCl₄(001) on 2 of HfZrO₄(001), with [010] along [110], in 51.0 Å² and 131 atoms; the film is strained by +2.6% and +2.2% in the plane and −1.7% along its normal", "values": {"valence_offset_eV": 3.77, "conduction_offset_eV": 1.12, "work_of_separation_J_per_m2": 0.23, "shortest_distance_across_A": 2.72, "interface_dipole_eV": -0.54, "alignment": "staggered (type II), with the lower conduction edge in HfZrO₄ and the higher valence edge in K₂PtCl₄"}, "standard_errors": {}, "definitions": {"valence_offset_eV": "The film's valence edge less the substrate's.", "conduction_offset_eV": "The film's conduction edge less the substrate's.", "work_of_separation_J_per_m2": "The energy to part the interface into two relaxed slabs, with the film still strained.", "shortest_distance_across_A": "The shortest distance between an atom of the substrate and one of the film.", "interface_dipole_eV": "How far joining raises the film's levels against the substrate's, from where a common vacuum level puts them."}, "search": ["the learned potential PET-MAD, with D3's dispersion, relaxed 32 placings of 2 pairs of endings, and has a work of separation of 0.34 J/m² for this one", "HfZrO₄ ends, before relaxing and in one cell of its face, in O, O at 0.5 Å, Hf at 1.0 Å, Hf at 1.4 Å (the cut goes through a plane of O₂, and leaves it partly filled, with O)", "K₂PtCl₄ ends, before relaxing and in one cell of its face, in K, PtCl₄ at 2.0 Å (the cut goes through a plane of K₂, and leaves it partly filled, with K)", "HfZrO₄'s indices are on its ordered cell's axes, and its (001) is the (100) face of its parent ferroelectric hafnia"], "other_endings": ["in the same DFT with HfZrO₄ ending in O, O at 0.5 Å, Zr at 1.1 Å, Zr at 1.4 Å (the cut goes through a plane of O₂, and leaves it partly filled, with O), which ranks 0.02 J/m² behind: valence offset +3.64 eV, conduction offset +0.99 eV, dipole −0.43 eV and work of separation 0.20 J/m², with a bare ionisation energy of 8.52 eV for HfZrO₄ and K–O nearest across (its joined cell's furthest atom, of O, moved 0.60 Å)"], "bonding": "shortest distance across 2.72 Å (K–O, the film's atom first); contacts within 1.17 times their covalent radii and 0.7 Å of both atoms' shortest: K–O 3.9 per nm² at 2.72–2.73 Å", "structure": {"cell_A": [[5.039, 5.06, 0.0], [-5.039, 5.06, 0.0], [0.0, 0.0, 56.0]], "symbols": "O O Zr Zr O O O O Hf Hf O O O O Zr Zr O O O O Hf Hf O O O O Zr Zr O O O O Hf Hf O O O O Zr Zr O O O O Hf Hf O O O O Zr Zr O O O O Hf Hf O O O O Zr Zr O O O O Hf Hf O O O O Zr Zr O O O O Hf Hf O O O O Zr Zr O O O O Hf Hf O O K Pt Cl Cl Cl Cl K K Pt Cl Cl Cl Cl K K Pt Cl Cl Cl Cl K K Pt Cl Cl Cl Cl K K Pt Cl Cl Cl Cl K", "substrate_atoms": 96, "positions_from_the_learned_potential_A": [[-0.03, 1.25, 7.11], [2.55, 3.94, 7.28], [-1.22, 7.59, 8.07], [1.22, 5.11, 8.22], [-2.75, 6.67, 8.92], [-0.08, 8.85, 9.19], [-0.12, 6.33, 9.71], [2.31, 4.19, 10.04], [1.2, 2.53, 10.65], [3.86, 5.08, 10.96], [-2.21, 6.81, 11.54], [0.19, 3.79, 11.95], [0.18, 1.27, 12.27], [2.89, 4.36, 12.75], [-1.18, 7.57, 13.28], [1.18, 5.04, 13.61], [-2.9, 6.89, 14.14], [-0.2, 8.84, 14.69], [-0.21, 6.31, 14.86], [2.17, 4.34, 15.38], [1.16, 2.52, 15.9], [3.87, 5.05, 16.24], [-2.18, 6.87, 16.76], [0.2, 3.78, 17.29], [0.19, 1.25, 17.46], [2.9, 4.36, 18.0], [-1.18, 7.57, 18.53], [1.18, 5.04, 18.86], [-2.9, 6.89, 19.39], [-0.2, 8.84, 19.93], [-0.21, 6.31, 20.1], [2.17, 4.34, 20.63], [1.16, 2.52, 21.15], [3.87, 5.05, 21.49], [-2.18, 6.87, 22.01], [0.19, 3.79, 22.5], [0.17, 1.25, 22.8], [2.86, 4.3, 23.23], [-1.2, 7.59, 23.8], [1.19, 5.03, 24.1], [-2.79, 6.73, 24.72], [-0.1, 8.81, 25.07], [-0.11, 6.27, 25.61], [2.32, 4.09, 25.85], [1.25, 2.52, 26.51], [3.79, 5.06, 26.71], [-2.43, 6.42, 27.47], [0.02, 3.68, 27.65], [-0.03, 6.31, 7.11], [-2.49, 3.94, 7.28], [-1.22, 2.53, 8.07], [-3.82, 5.11, 8.22], [2.29, 6.67, 8.92], [-0.08, 3.79, 9.19], [-0.12, 1.27, 9.71], [-2.73, 4.19, 10.04], [1.2, 7.59, 10.65], [-1.18, 5.08, 10.96], [2.83, 6.81, 11.54], [0.19, 8.85, 11.95], [0.18, 6.33, 12.27], [-2.15, 4.36, 12.75], [-1.18, 2.51, 13.28], [-3.86, 5.04, 13.61], [2.14, 6.89, 14.14], [-0.2, 3.78, 14.69], [-0.21, 1.25, 14.86], [-2.87, 4.34, 15.38], [1.16, 7.58, 15.9], [-1.17, 5.05, 16.24], [2.86, 6.87, 16.76], [0.2, 8.84, 17.29], [0.19, 6.31, 17.46], [-2.14, 4.36, 18.0], [-1.18, 2.51, 18.53], [-3.86, 5.04, 18.86], [2.14, 6.89, 19.39], [-0.2, 3.78, 19.93], [-0.21, 1.25, 20.1], [-2.87, 4.34, 20.63], [1.16, 7.58, 21.15], [-1.17, 5.05, 21.49], [2.86, 6.87, 22.01], [0.19, 8.85, 22.5], [0.17, 6.32, 22.8], [-2.18, 4.29, 23.24], [-1.2, 2.53, 23.8], [-3.85, 5.03, 24.1], [2.26, 6.73, 24.74], [-0.11, 3.76, 25.08], [-0.1, 1.22, 25.61], [-2.73, 4.1, 25.87], [1.19, 7.63, 26.52], [-1.17, 4.96, 26.71], [2.5, 6.44, 27.46], [-0.09, 8.79, 27.66], [-1.36, 2.52, 48.89], [1.15, 5.05, 47.16], [-1.17, 5.04, 47.21], [3.47, 5.06, 47.2], [1.14, 2.73, 47.19], [1.16, 7.37, 47.21], [-1.37, 2.52, 45.15], [-1.37, 7.58, 45.29], [1.15, 5.05, 43.22], [-1.17, 5.08, 43.22], [3.47, 5.02, 43.22], [1.12, 2.73, 43.22], [1.18, 7.37, 43.22], [-1.37, 2.52, 41.23], [-1.37, 7.58, 41.23], [1.15, 5.05, 39.24], [-1.17, 5.08, 39.24], [3.47, 5.02, 39.24], [1.12, 2.73, 39.24], [1.18, 7.37, 39.24], [-1.37, 2.52, 37.25], [-1.37, 7.58, 37.25], [1.15, 5.05, 35.26], [-1.17, 5.08, 35.26], [3.47, 5.02, 35.26], [1.12, 2.73, 35.26], [1.18, 7.37, 35.26], [-1.39, 2.52, 33.13], [-1.37, 7.58, 33.27], [1.14, 5.05, 31.34], [-1.17, 5.04, 31.27], [3.45, 5.06, 31.29], [1.14, 2.74, 31.33], [1.14, 7.36, 31.28], [-1.4, 7.58, 29.65]], "relaxed_positions_A": [[-0.03, 1.25, 7.11], [2.55, 3.94, 7.28], [-1.22, 7.59, 8.07], [1.22, 5.11, 8.22], [-2.75, 6.67, 8.92], [-0.08, 8.85, 9.19], [-0.12, 6.33, 9.71], [2.31, 4.19, 10.04], [1.2, 2.53, 10.65], [3.86, 5.08, 10.96], [-2.21, 6.81, 11.54], [0.19, 3.79, 11.95], [0.18, 1.27, 12.27], [2.89, 4.36, 12.75], [-1.18, 7.57, 13.28], [1.18, 5.04, 13.61], [-2.9, 6.89, 14.14], [-0.2, 8.84, 14.69], [-0.21, 6.31, 14.86], [2.17, 4.34, 15.38], [1.16, 2.52, 15.9], [3.87, 5.05, 16.24], [-2.18, 6.87, 16.76], [0.2, 3.78, 17.29], [0.19, 1.25, 17.46], [2.9, 4.36, 18.0], [-1.18, 7.57, 18.53], [1.18, 5.04, 18.86], [-2.9, 6.89, 19.39], [-0.2, 8.84, 19.93], [-0.21, 6.31, 20.1], [2.17, 4.34, 20.63], [1.16, 2.52, 21.15], [3.87, 5.05, 21.49], [-2.18, 6.87, 22.01], [0.2, 3.79, 22.49], [0.17, 1.25, 22.79], [2.87, 4.31, 23.23], [-1.19, 7.6, 23.81], [1.2, 5.04, 24.11], [-2.8, 6.76, 24.7], [-0.09, 8.82, 25.06], [-0.11, 6.28, 25.61], [2.33, 4.11, 25.84], [1.26, 2.54, 26.52], [3.8, 5.06, 26.73], [-2.42, 6.45, 27.44], [0.03, 3.69, 27.63], [-0.03, 6.31, 7.11], [-2.49, 3.94, 7.28], [-1.22, 2.53, 8.07], [-3.82, 5.11, 8.22], [2.29, 6.67, 8.92], [-0.08, 3.79, 9.19], [-0.12, 1.27, 9.71], [-2.73, 4.19, 10.04], [1.2, 7.59, 10.65], [-1.18, 5.08, 10.96], [2.83, 6.81, 11.54], [0.19, 8.85, 11.95], [0.18, 6.33, 12.27], [-2.15, 4.36, 12.75], [-1.18, 2.51, 13.28], [-3.86, 5.04, 13.61], [2.14, 6.89, 14.14], [-0.2, 3.78, 14.69], [-0.21, 1.25, 14.86], [-2.87, 4.34, 15.38], [1.16, 7.58, 15.9], [-1.17, 5.05, 16.24], [2.86, 6.87, 16.76], [0.2, 8.84, 17.29], [0.19, 6.31, 17.46], [-2.14, 4.36, 18.0], [-1.18, 2.51, 18.53], [-3.86, 5.04, 18.86], [2.14, 6.89, 19.39], [-0.2, 3.78, 19.93], [-0.21, 1.25, 20.1], [-2.87, 4.34, 20.63], [1.16, 7.58, 21.15], [-1.17, 5.05, 21.49], [2.86, 6.87, 22.01], [0.2, 8.85, 22.49], [0.17, 6.32, 22.79], [-2.17, 4.31, 23.23], [-1.19, 2.53, 23.81], [-3.83, 5.04, 24.11], [2.24, 6.76, 24.71], [-0.11, 3.77, 25.06], [-0.1, 1.22, 25.61], [-2.72, 4.12, 25.87], [1.2, 7.64, 26.53], [-1.17, 4.97, 26.73], [2.51, 6.45, 27.43], [-0.09, 8.78, 27.65], [-1.37, 2.52, 48.82], [1.14, 5.05, 47.09], [-1.18, 5.04, 47.14], [3.46, 5.05, 47.13], [1.13, 2.73, 47.12], [1.15, 7.36, 47.14], [-1.38, 2.52, 45.08], [-1.38, 7.58, 45.22], [1.14, 5.05, 43.15], [-1.18, 5.08, 43.15], [3.46, 5.02, 43.15], [1.11, 2.73, 43.15], [1.17, 7.37, 43.15], [-1.38, 2.52, 41.16], [-1.38, 7.58, 41.16], [1.14, 5.05, 39.17], [-1.18, 5.08, 39.17], [3.46, 5.02, 39.17], [1.11, 2.73, 39.17], [1.17, 7.37, 39.17], [-1.38, 2.52, 37.18], [-1.38, 7.58, 37.18], [1.14, 5.05, 35.18], [-1.18, 5.08, 35.19], [3.46, 5.02, 35.19], [1.11, 2.73, 35.18], [1.17, 7.37, 35.19], [-1.39, 2.52, 33.12], [-1.37, 7.58, 33.26], [1.14, 5.05, 31.21], [-1.17, 5.01, 31.17], [3.46, 5.08, 31.19], [1.12, 2.73, 31.25], [1.16, 7.36, 31.21], [-1.39, 7.58, 29.71]], "largest_force_eV_per_A": 0.064}, "notes_on_the_results": {"warnings": ["HfZrO₄'s bare levels, and so the dipole, are those of its partly filled plane, and may be far from a real surface's. So may the line-up, where the crystals hardly bond.", "K₂PtCl₄'s bare levels, and so the dipole, are those of its partly filled plane, and may be far from a real surface's. So may the line-up, where the crystals hardly bond."]}, "run_times": ["structure search with the learned potential PET-MAD and D3 (131 atoms): 313 s on 16 vCPUs (AMD EPYC).", "r²SCAN+rVV10 potentials and edges of a bulk crystal in our DFT code, 2 runs (7 to 12 atoms): 5 to 9 s each on 16 vCPUs (AMD EPYC).", "HSE06 band edges of a bulk crystal in our DFT code, 2 runs (7 to 12 atoms): 10 to 15 s each on 16 vCPUs (Intel Xeon).", "r²SCAN+rVV10 relaxation of a slab in our DFT code, 5 runs (35 to 131 atoms): 57 to 251 s each on 16 vCPUs (Intel Xeon).", "r²SCAN+rVV10 single point of a slab in our DFT code, 5 runs (35 to 131 atoms): 28 to 287 s each on 16 vCPUs (Intel Xeon)."]}